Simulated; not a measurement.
{"formula": "Nb3Pt4Ga2", "space_group": "C2/m", "property": "orbital make-up of the electronic states", "method": {"name": "r²SCAN, with Löwdin's projections of the states", "program": "our DFT code", "known_error": "In our tests on 61 crystals, our DFT code and VASP agreed within 0.05 eV on a centre and 1 point on a share nine times in ten, but another choice of orbitals often changes a share by 10 to 60% of itself, and typically moves a centre by 0.1 eV, or by 0.3 for an early metal's d and 0.7 for a metal's p."}, "notes": ["Our DFT code projects the states on free atoms' orbitals, made orthogonal by Löwdin's method, and our own script averages over energy, so counts and shares are approximate.", "A shell's centre is the mean energy of the middle 80% of its filled states, over all its element's atoms, and its marks are the means around their 10% and 90% points. Its count includes its share of the bonds, so a formally empty shell has one too.", "Energies are from the Fermi level, and states are counted down to −12 eV, or −17 for Nb 4d, Ga 4s and Ga 4p. A shell may have gaps between its marks, so its centre is a mean and needn't be a level. Weight in a distant band can pull a mark far out, and the centre too.", "Densities of states are of both spins, and are converged to about 5%, except beside narrow peaks and in dips. Those at the Fermi level are averaged over about 0.1 eV, so beside a steep edge they take in its tail.", "The rest of the states lies in shells that aren't named, such as most elements' outer s, or in no orbital, as between the atoms. Most metals' empty p shells aren't projected on, so their neighbours' counts and shares take in part of that weight.", "These states are calculated without spin–orbit coupling, which would split Pt 5d."], "values": {"filled_shells": {"Nb 4d": {"electrons_per_atom": 4.2, "centre_eV": -2.94, "lower_mark_eV": -6.4, "upper_mark_eV": -0.7}, "Pt 5d": {"electrons_per_atom": 8.9, "centre_eV": -4.22, "lower_mark_eV": -6.1, "upper_mark_eV": -2.1}, "Ga 4s": {"electrons_per_atom": 1.1, "centre_eV": -8.04, "lower_mark_eV": -9.8, "upper_mark_eV": -3.0}, "Ga 4p": {"electrons_per_atom": 2.4, "centre_eV": -4.15, "lower_mark_eV": -7.2, "upper_mark_eV": -1.2}}, "states_at_the_fermi_level_per_eV_per_atom": 0.31, "mean_states_per_eV_per_atom_in_ranges_from_the_fermi_level": {"−1.5 to 0 eV": 0.48, "−0.3 to 0 eV": 0.32, "0 to 0.3 eV": 0.4, "0 to 1.5 eV": 0.7}, "shares_at_the_fermi_level_percent": {"Nb 4d": 61, "Pt 5d": 22, "Ga 4p": 9, "Ga 4s": 1, "the rest": 7}, "states_at_the_fermi_level_per_eV_per_atom_of_its_element": {"Nb 4d": 0.57, "Pt 5d": 0.16, "Ga 4s": 0.013, "Ga 4p": 0.12}}, "structure": {"cell": {"a": 9.402, "b": 4.505, "c": 8.227, "beta": 126.05}, "sites": [["Nb", "2a", 0, 0, 0], ["Nb", "4i", 0.3346, 0, 0.3262], ["Pt", "4i", 0.0658, 0, 0.3924], ["Pt", "4i", 0.2866, 0, 0.9445], ["Ga", "4i", 0.3892, 0, 0.7209]], "relaxed_in": "r²SCAN", "starting_structure": "a guess, made by putting other elements into another crystal's structure, and relaxing or resizing it with learned potentials"}, "ground_state": {"method": "r²SCAN", "program": "our DFT code", "energy_above_hull_meV_per_atom": 0, "magnetic_order": "none"}, "notes_on_the_results": {"notes": ["Within 1.5 eV of the Fermi level the density of states, per eV and atom and averaged over about 0.1 eV, is highest (0.87) at +0.85 eV. Within 1.5 eV of the Fermi level it is lowest (0.31) at the Fermi level."]}, "run_times": {"this_property": ["Our DFT code, r²SCAN single point with density of states (9 atoms, 9×9×9 k-mesh, 17×17×17 k-mesh for the density of states): 80 s on 16 vCPUs (AMD EPYC)."]}}